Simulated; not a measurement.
{"formula": "FrCuNpSe3", "space_group": "Cmcm", "property": "effective masses", "method": {"name": "r²SCAN+rVV10 without spin–orbit coupling or phonons, as the bare bands' conductivity masses, averaged over each edge's carriers at 300 K", "program": "The DFT code and BoltzTraP2 26.3.1", "known_error": "We have no test on magnets or on bands as narrow as its electrons', whose masses depend strongly on the functional, and whose real carriers often hop as small polarons."}, "notes": ["A carrier's mass is the harmonic mean over directions.", "The distance to the next band is the least at one k-point, among the states within 0.1 eV of the edge.", "The moments are held in their order, which a real crystal may have lost at 300 K. Another order, even of nearly the same energy, can halve or double a heavy mass.", "Values are capped at 50 mₑ. A heavier mass is only rough, and the interpolation's noise can make it far too light.", "In reality an actinide's 5f bands are much changed by spin–orbit coupling and by correlation, which are left out, so the figures for any edge that is made of them are only a rough guide.", "Coordinates of k are in the reciprocal axes of the conventional cell.", "The remaining notes are on the crystal's structure and ground state.", "Nearly all the compounds of Fr from which the hull is built are copies of like elements' compounds, so a missing competing phase is likelier than usual.", "A partly filled 5f shell has several states in r²SCAN, and a calculation can end in one that is up to 0.1 eV per atom above the lowest, with another gap and another ranking of the magnetic orders.", "The ground state's moments on neptunium are the spins alone, without the orbital moments that spin–orbit coupling brings. The real moments on neptunium, and their order, may be quite different, or they may vanish.", "r²SCAN puts the filled 5f levels of neptunium too high and the empty ones too low, so the real gap may be much wider than r²SCAN's.", "r²SCAN+rVV10 can choose the wrong magnetic order, or give one to a crystal that really has none."], "caution": "Some of these results are doubtful; see the notes after them.", "structure": {"cell": {"a": 4.129, "b": 16.037, "c": 10.698}, "sites": [["Fr", "4c", 0, 0.2588, 0.25], ["Cu", "4c", 0, 0.5344, 0.25], ["Np", "4a", 0, 0, 0], ["Se", "4c", 0, 0.9469, 0.25], ["Se", "8f", 0, 0.3849, 0.5587]], "relaxed_in": "r²SCAN+rVV10", "starting_structure": "a guess, made by putting other elements into another crystal's structure, with its cell estimated from like compounds, by learned potentials and a fit to DFT's volumes"}, "values": {"electron_mass_mₑ": 4.0, "electron_masses_by_direction_mₑ": {"along a": 2.0, "along c": 4.1, "along b": "over 50"}, "electron_density_of_states_mass_mₑ": 5.5, "effective_density_of_conduction_states_at_300_K_per_cm3": 3.2e+20, "conduction_bottom_at": "near k = (0.49, 0, 0.5)", "distance_to_the_next_conduction_band_of_its_spin_eV": 0.01, "hole_mass_mₑ": 1.5, "hole_masses_by_direction_mₑ": {"along a": 0.73, "along c": 1.9, "along b": 29}, "hole_density_of_states_mass_mₑ": 3.6, "effective_density_of_valence_states_at_300_K_per_cm3": 1.7e+20, "valence_top_at": "Γ", "distance_to_the_next_valence_band_of_its_spin_eV": 0.01}, "ground_state": {"method": "r²SCAN+rVV10", "program": "dft", "energy_above_hull_meV_per_atom": 0, "magnetic_order": "antiferromagnetic"}, "notes_on_the_results": {"notes": ["Electrons, whose edge lies at a point near k = (0.49, 0, 0.5): 2.04 mₑ along a, 4.07 along c and 54 along b, with a harmonic mean of 3.98. Their density-of-states mass, with all bands and valleys, is 5.49 mₑ. At the edge's own wavevector, the next band of its spin lies 0.20 eV higher. Among the states within 0.1 eV of the edge, that vertical distance falls to about 0.01 eV.", "The gap of these bands, 0.90 eV, is well under HSE06's, 1.83, so their edges may be other states than the real ones, or have other shapes."]}, "run_times": {"this_property": ["r²SCAN+rVV10 single point with band energies, 6 runs (12 atoms, 108 k-points, spin-polarised): from 1.8 min (bands at 288 k-points) to 4.6 min (bands at 320 k-points) on 16 vCPUs, summing to 18 min.", "BoltzTraP2, band interpolation and Boltzmann transport (12 atoms, 16 bands, 662 irreducible k-points): 23 s on 4 vCPUs (Intel Xeon).", "Together these used 4.8 vCPU-hours."]}}